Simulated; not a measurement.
{"formula": "Fr2RbYCl6", "space_group": "Fm-3m", "property": "Bader charges", "method": {"name": "r²SCAN+rVV10, with Bader's analysis of the density", "program": "our DFT code", "known_error": "In our tests on over 100 crystals, our DFT code's and VASP's mean charges of an element differed by 0.01 e in the median, and by about 0.3 e at most, in perchlorates, where our DFT code's match a calculation with all the electrons."}, "notes": ["A Bader charge is not an oxidation state: in a salt it's usually smaller, and in an alloy it also counts how the atoms share the space.", "Our own script averages the atoms' charges, and gives any maximum of the density on a bond between two like atoms of a non-metal or metalloid to those atoms.", "The values leave out spin–orbit coupling.", "The remaining notes are on the crystal's structure and ground state.", "Nearly all the compounds of Fr from which the hull is built are copies of like elements' compounds, so a missing competing phase is likelier than usual.", "The gap of a halide in r²SCAN+rVV10 is typically 25 to 35% too narrow, by our tests."], "structure": {"cell": {"a": 11.333}, "sites": [["Fr", "8c", 0.25, 0.25, 0.25], ["Rb", "4a", 0, 0, 0], ["Y", "4b", 0.5, 0.5, 0.5], ["Cl", "24e", 0.2692, 0, 0]], "relaxed_in": "r²SCAN+rVV10", "starting_structure": "a guess, made by putting other elements into another crystal's structure, with its cell estimated from like compounds, by learned potentials and a fit to DFT's volumes"}, "values": {"mean_charges_e": {"Fr": 0.91, "Rb": 0.85, "Y": 2.17, "Cl": -0.81}, "mean_basin_volumes_Å3": {"Fr": 48.5, "Rb": 25.2, "Y": 13.5, "Cl": 37.4}}, "ground_state": {"method": "r²SCAN+rVV10", "program": "our DFT code", "energy_above_hull_meV_per_atom": 20, "magnetic_order": "none"}, "run_times": {"this_property": ["Our DFT code, r²SCAN+rVV10 single point with Bader charges (10 atoms, 5×5×5 k-mesh): 40 s on 4 vCPUs (Intel Xeon)."]}}